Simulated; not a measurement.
{"subject": "Segregation of Bi to the Σ11 (332)[1-10] symmetric tilt boundary of Cu (fcc)", "series": ["Guests at the Σ11 (332)[1-10] symmetric tilt boundary of Cu (fcc), in which the guest changes", "Bi at the grain boundaries of Cu (fcc), in which the boundary changes", "Bi at the Σ11 (332)[1-10] symmetric tilt boundary of fcc metals, in which the host changes"], "method": "Plane-wave PAW r²SCAN, at a cutoff of 450 eV, with no spin–orbit coupling, zero-point energy or entropy. The periodic cell has 248 sites and one guest for every 1.20 nm² of the boundary, 10.1 Å from its images. Its size is fixed, and its second boundary, whose atoms are held, is 12.1 Å away. The learned potential PET-MAD proposed forms at the boundary from 25 starts. r²SCAN relaxed 7 of those forms, mostly the likeliest to be lowest. The perfect crystal, in a cell of 108 sites, was searched likewise. The starts had the guest both on sites and in holes, and an atom that it replaces goes to the perfect crystal. A guest beside a vacancy wasn't tried, and a large one may lie lower there. Relaxations ran to 0.015 eV/Å, looser than the program's default, on 4 k-points with a Gaussian smearing of 0.25 eV. Each energy is a single point on 21 k-points, at a smearing of 0.15 eV, with a search for lower electronic states, extrapolated to no smearing. In those the program solves a few k-points and interpolates to the rest, which isn't its default, and the search's trials take a coarser mesh. The other cells' meshes are about as dense. The other methods are such single points on r²SCAN's lowest structures, scaled to their own volume of Cu: PBEsol (360 eV, lengths × 0.9964) and RPBE (360 eV, lengths × 1.0269). Neighbours are an element's atoms up to 1.25 times as far as its nearest. A segregation energy is a form's energy less that of the guest's lowest form in the perfect crystal, so a negative one means that the boundary binds it. Whether the guest would dissolve or precipitate isn't tested.", "known_errors": "In our tests on 14 cases in metals, twice the area moved the lowest segregation energy by 0.04 eV on average (6% of the mean size, and at most 0.20 eV), and the change in the work of separation by 0.05 eV on average (5% of the mean size, and at most 0.39 eV). Harder searches on other potentials found a form over 0.05 eV lower, in the bulk or at the boundary, in none of 40 random cases, and on the faces in 1 of 40.", "lab_check": "This sort missed its lab check, of segregation energies in metals. Differences between guests' enthalpies in one metal were off by 0.43 eV, or 139% of their measured size. The median of three of our higher-energy boundaries stood for a polycrystal. Ours is the lowest site's energy at 0 K, while a measurement is made hot, and averages over many sites.", "clean_boundary": {"method": "r²SCAN", "crystal": "fcc", "sigma": 11, "disorientation_deg": 50.48, "energy_J_m2": 0.771, "excess_volume_A": 0.24, "work_of_separation_J_m2": 2.65, "roomiest_hole_radius_A": 2.02, "roomiest_hole_radius_in_the_bulk_A": 1.79, "repeat_in_coincidence_cells": 1, "found_by": "A search of 1,352 trials on interatomic potentials, ranked by the learned PET-MAD, varied the grains' slide, the boundary's number of atoms and its repeat, at the crystal's composition. r²SCAN relaxed the lowest candidates, and this is the lowest of those that ended soundly, or the simplest that ties with it."}, "in_the_perfect_crystal": [{"form": "in place of Cu", "r²SCAN": {"site_without_the_guest": {"neighbours": "12 Cu at a mean 2.53 Å", "Voronoi_volume_A3": 11.4}, "guest_to_neighbours_A": {"Cu": [2.67, 2.67, 2.67, 2.67, 2.67, 2.67, 2.67, 2.67, 2.67, 2.67, 2.67, 2.67]}, "guest_Voronoi_volume_A3": 13.4, "largest_move_of_the_host_A": 0.14, "guest_Bader_charge_e": 0.14}}], "at_the_boundary": [{"form": "in place of Cu, 1.5 Å from the plane (the roomiest site)", "such_places_per_nm2": 6.67, "r²SCAN": {"site_without_the_guest": {"neighbours": "12 Cu at a mean 2.63 Å", "Voronoi_volume_A3": 12.9}, "guest_to_neighbours_A": {"Cu": [2.65, 2.65, 2.65, 2.66, 2.7, 2.7, 2.79, 2.79, 2.87, 2.92, 2.92, 3.04, 3.05]}, "guest_Voronoi_volume_A3": 15.1, "largest_move_of_the_host_A": 0.2, "guest_Bader_charge_e": 0.16, "segregation_energy_eV": -1.13}}, {"form": "in place of Cu, 1.1 Å from the plane", "such_places_per_nm2": 6.67, "r²SCAN": {"site_without_the_guest": {"neighbours": "11 Cu at a mean 2.56 Å", "Voronoi_volume_A3": 12.4}, "guest_to_neighbours_A": {"Cu": [2.48, 2.62, 2.62, 2.68, 2.68, 2.75, 2.75, 2.87, 2.88, 2.88, 2.88]}, "guest_Voronoi_volume_A3": 15.1, "largest_move_of_the_host_A": 0.31, "guest_Bader_charge_e": 0.21, "segregation_energy_eV": -0.81}}, {"form": "in place of Cu, 0.7 Å from the plane", "such_places_per_nm2": 6.67, "r²SCAN": {"site_without_the_guest": {"neighbours": "12 Cu at a mean 2.55 Å", "Voronoi_volume_A3": 11.8}, "guest_to_neighbours_A": {"Cu": [2.65, 2.65, 2.65, 2.65, 2.71, 2.71, 2.73, 2.78, 2.78, 2.83, 2.87, 2.87]}, "guest_Voronoi_volume_A3": 14.7, "largest_move_of_the_host_A": 0.38, "guest_Bader_charge_e": 0.14, "segregation_energy_eV": -0.7}}, {"form": "in place of Cu, 3.6 Å from the plane", "such_places_per_nm2": 6.67, "r²SCAN": {"site_without_the_guest": {"neighbours": "12 Cu at a mean 2.56 Å", "Voronoi_volume_A3": 11.9}, "guest_to_neighbours_A": {"Cu": [2.58, 2.64, 2.64, 2.66, 2.66, 2.79, 2.79, 2.84, 2.84, 2.85, 2.85, 2.92, 3.06]}, "guest_Voronoi_volume_A3": 14.6, "largest_move_of_the_host_A": 0.47, "guest_Bader_charge_e": 0.16, "segregation_energy_eV": -0.61}}, {"form": "in place of Cu, 1.4 Å from the plane", "such_places_per_nm2": 6.67, "r²SCAN": {"site_without_the_guest": {"neighbours": "12 Cu at a mean 2.54 Å", "Voronoi_volume_A3": 11.5}, "guest_to_neighbours_A": {"Cu": [2.59, 2.66, 2.67, 2.68, 2.68, 2.69, 2.71, 2.71, 2.75, 2.75, 2.98, 2.98]}, "guest_Voronoi_volume_A3": 14.5, "largest_move_of_the_host_A": 0.6, "guest_Bader_charge_e": 0.13, "segregation_energy_eV": -0.42}}, {"form": "in place of Cu, 2.4 Å from the plane", "such_places_per_nm2": 6.67, "r²SCAN": {"site_without_the_guest": {"neighbours": "11 Cu at a mean 2.50 Å", "Voronoi_volume_A3": 11.5}, "guest_to_neighbours_A": {"Cu": [2.58, 2.58, 2.61, 2.61, 2.64, 2.64, 2.64, 2.64, 2.79, 2.82, 2.82]}, "guest_Voronoi_volume_A3": 14.1, "largest_move_of_the_host_A": 0.28, "guest_Bader_charge_e": 0.14, "segregation_energy_eV": -0.26}}, {"form": "in place of Cu, 2.3 Å from the plane (the tightest site)", "such_places_per_nm2": 6.67, "r²SCAN": {"site_without_the_guest": {"neighbours": "12 Cu at a mean 2.53 Å", "Voronoi_volume_A3": 11.4}, "guest_off_that_site_A": 0.73, "guest_to_neighbours_A": {"Cu": [2.61, 2.66, 2.66, 2.69, 2.69, 2.84, 2.84, 2.84, 2.84, 3.01, 3.15, 3.15, 3.18]}, "guest_Voronoi_volume_A3": 15.7, "largest_move_of_the_host_A": 1.1, "guest_Bader_charge_e": 0.17, "segregation_energy_eV": -0.15}}], "lowest_form": {"segregation_energy_eV": {"r²SCAN": -1.13, "PBEsol": -1.14, "RPBE": -0.97}, "agreement": "The methods agree on the sign. In r²SCAN, PBEsol and RPBE the boundary binds the guest. They span 0.17 eV, or 15% of the largest."}, "cohesion": {"method": "The cell is parted at the weakest cut that was found for the clean boundary (others may be as weak) by 13 Å of vacuum, with a dipole correction, and relaxed. The change in the work of separation is the guest's energy on the faces less that in its lowest form at the boundary (Rice and Wang's measure), so a positive one strengthens it and a negative one embrittles it. This is ideal brittle parting, with no plasticity, and it matters only as far as the guest gathers there. r²SCAN relaxed 4 of the potential's forms on the faces.", "lab_check": "This sort passed its lab check, of the sign of a guest's effect on cohesion in metals. Most of those measurements are loose, and the size of the change is unchecked.", "with_the_guest_in_its_lowest_form_on_or_just_under_either_face": {"form": "in place of Cu, 0.6 Å beyond the outermost plane of a face", "r²SCAN": {"site_without_the_guest": {"neighbours": "7 Cu at a mean 2.48 Å"}, "guest_off_that_site_A": 0.66, "guest_to_neighbours_A": {"Cu": [2.68, 2.68, 2.81, 2.81, 2.83, 2.83, 3.01]}, "largest_move_of_the_host_A": 0.09, "guest_Bader_charge_e": 0.06, "change_in_work_function_eV": -0.06, "segregation_energy_eV": -3.19}, "change_in_work_of_separation_eV_per_guest": {"r²SCAN": -2.06, "PBEsol": -1.88, "RPBE": -1.6}, "at_this_coverage": {"r²SCAN": {"J_m2": -0.28, "percent_of_the_clean_work": -10.4}}, "agreement": "The methods agree on the sign. In r²SCAN, PBEsol and RPBE it lowers the work of separation of the boundary. They span 0.46 eV, or 22% of the largest."}, "with_the_guest_left_where_that_cut_finds_it": {"form": "in place of Cu, 0.2 Å beneath the outermost plane of a face", "r²SCAN": {"site_without_the_guest": {"neighbours": "9 Cu at a mean 2.52 Å"}, "guest_off_that_site_A": 1.21, "guest_to_neighbours_A": {"Cu": [2.8, 2.8, 2.8, 2.81, 2.81, 2.82, 3.1]}, "largest_move_of_the_host_A": 0.06, "guest_Bader_charge_e": 0.1, "change_in_work_function_eV": -0.08, "segregation_energy_eV": -2.66}, "change_in_work_of_separation_eV_per_guest": {"r²SCAN": -1.53, "PBEsol": -1.38, "RPBE": -1.15}, "at_this_coverage": {"r²SCAN": {"J_m2": -0.2, "percent_of_the_clean_work": -7.7}}, "agreement": "The methods agree on the sign. In r²SCAN, PBEsol and RPBE it lowers the work of this parting, which isn't the easiest. They span 0.38 eV, or 25% of the largest."}}, "structure": {"about": "The lowest form at the boundary, relaxed in r²SCAN, in Å, from the guest outwards. The boundary is normal to z.", "cell": [[10.113, 0.0, 0.0], [5.057, 11.859, 0.0], [0.0, 0.0, 24.108]], "atoms": "Bi 0.00 0.00 0.00; Cu -2.64 0.13 -0.18; Cu 2.64 0.14 -0.19; Cu -1.31 -2.02 -1.11; Cu 1.32 -2.02 -1.11; Cu 1.32 0.89 2.18; Cu -1.32 0.89 2.18; Cu -1.30 2.46 -0.07; Cu 1.31 2.46 -0.07; Cu 0.00 -1.31 2.55; Cu -1.28 1.24 -2.31; Cu 1.29 1.24 -2.31; Cu 0.00 -2.94 0.76; Cu 0.00 -0.90 -2.91; Cu 0.00 3.03 1.96; Cu 2.54 -1.27 2.45; Cu -2.54 -1.27 2.45; Cu -2.53 -0.86 -2.86; Cu 2.54 -0.85 -2.85; Cu -2.54 -2.93 0.77; Cu 0.00 3.43 -1.97; Cu 2.55 -2.93 0.76; Cu 0.00 -4.14 -1.36; Cu -3.80 -1.89 -1.03; Cu 3.81 -1.89 -1.03; Cu 3.80 0.86 2.01; Cu -3.80 0.86 2.01; Cu -2.55 3.04 1.96; Cu 2.55 3.04 1.96; Cu -3.80 2.39 -0.06; Cu 3.81 2.39 -0.06; Cu 0.00 1.88 4.11; Cu -3.80 1.21 -2.25; Cu 3.80 1.21 -2.24; Cu -1.27 -0.29 4.40; Cu 1.27 -0.29 4.40; Cu -1.26 -3.05 -3.31; Cu 1.27 -3.05 -3.31; Cu 0.01 4.68 0.29; Cu -1.27 -3.56 2.78; Cu 1.27 -3.56 2.78; Cu -2.54 3.43 -1.97; Cu 2.55 3.43 -1.97; Cu 0.00 2.30 -4.21; Cu 1.27 0.18 -4.70; Cu -1.26 0.18 -4.70; Cu -2.55 -4.14 -1.34; Cu 2.55 -4.14 -1.34; Cu 5.06 0.12 -0.14; Cu -2.55 1.89 4.10; Cu 2.55 1.89 4.10; Cu -1.26 -5.09 0.71; Cu 1.27 -5.09 0.71; Cu 0.00 -2.52 4.70; Cu -2.53 4.68 0.28; Cu 2.54 4.68 0.28; Cu -2.53 2.30 -4.20; Cu 2.54 2.30 -4.20; Cu 0.00 -1.94 -5.22; Cu -1.27 4.08 3.73; Cu 1.27 4.08 3.74; Cu -5.06 -1.25 2.42; Cu -3.80 -0.28 4.35; Cu 3.79 -0.28 4.35; Cu -3.79 -3.02 -3.26; Cu -5.05 -0.85 -2.85; Cu -2.53 -2.49 4.66; Cu 2.53 -2.49 4.67; Cu -5.05 -2.92 0.77; Cu -3.79 -3.56 2.78; Cu -1.26 5.61 -1.64; Cu 1.26 5.61 -1.64; Cu -3.79 0.19 -4.69; Cu 3.80 0.19 -4.69; Cu -1.26 4.48 -3.88; Cu 1.27 4.48 -3.88; Cu -2.53 -1.93 -5.19; Cu 2.54 -1.93 -5.19; Cu 5.06 3.04 1.96; Cu 0.00 -5.21 -3.59; Cu 0.00 0.76 6.31; Cu -3.79 -5.09 0.72; Cu 5.06 3.43 -1.96; Cu 0.00 -5.80 2.84; Cu -5.06 -4.11 -1.34; Cu 0.00 1.22 -6.54; Cu 3.80 4.09 3.74; Cu 5.06 1.87 4.06; Cu -1.26 2.94 6.00; Cu 1.27 2.94 6.00; Cu -2.53 -5.21 -3.58; Cu 2.54 -5.21 -3.58; Cu -2.53 0.76 6.30; Cu 2.54 0.76 6.30; Cu -1.26 -1.44 6.59; Cu 1.27 -1.44 6.59; Cu 5.06 4.68 0.27; Cu -2.53 -5.80 2.85; Cu 2.53 -5.80 2.85; Cu -1.26 -4.73 4.94; Cu 1.27 -4.73 4.94; Cu 5.06 2.30 -4.19; Cu 3.79 5.61 -1.65; Cu -1.26 -4.13 -5.52; Cu 1.27 -4.13 -5.52; Cu 3.80 4.48 -3.88; Cu -1.26 3.38 -6.11; Cu 1.27 3.38 -6.11; Cu 2.53 1.22 -6.54; Cu -2.53 1.22 -6.54; Cu 1.27 -0.83 -7.13; Cu -1.26 -0.83 -7.13; Cu -5.06 -2.48 4.65; Cu -5.05 -1.93 -5.18; Cu 0.00 5.09 5.55; Cu -3.79 2.94 5.99; Cu 3.80 2.94 5.99; Cu -3.79 -1.43 6.57; Cu 3.79 -1.43 6.57; Cu -6.32 -3.02 -3.26; Cu -6.32 -3.56 2.78; Cu 0.00 -3.64 6.90; Cu -3.79 -4.72 4.94; Cu -3.79 -4.12 -5.49; Cu 3.80 3.37 -6.11; Cu -2.52 5.09 5.56; Cu 2.53 5.09 5.56; Cu 0.00 5.56 -5.79; Cu 0.00 -3.07 -7.42; Cu -5.05 -5.20 -3.57; Cu 5.06 0.76 6.28; Cu -3.79 -0.83 -7.13; Cu 3.80 -0.83 -7.12; Cu -6.31 -5.09 0.72; Cu -2.52 -3.63 6.88; Cu 2.53 -3.63 6.88; Cu -5.05 -5.80 2.86; Cu 5.06 1.22 -6.53; Cu 6.32 4.09 3.74; Cu -2.53 -3.06 -7.41; Cu 2.53 -3.06 -7.41; Cu 2.53 5.55 -5.80; Cu -2.52 5.55 -5.80; Cu -1.26 1.82 8.22; Cu 1.27 1.82 8.22; Cu 0.00 -0.37 8.51; Cu 6.33 5.61 -1.65; Cu 6.32 4.48 -3.88; Cu -1.26 2.24 -8.35; Cu 1.27 2.24 -8.35; Cu 0.00 4.02 7.91; Cu -2.53 -0.37 8.50; Cu 2.53 -0.36 8.50; Cu 5.06 5.09 5.57; Cu 0.00 4.46 -8.01; Cu 0.00 0.25 -9.20; Cu -2.53 4.02 7.91; Cu 2.53 4.02 7.91; Cu -3.79 1.82 8.21; Cu 3.80 1.82 8.21; Cu -1.26 -2.55 8.81; Cu 1.26 -2.55 8.81; Cu -5.05 -3.62 6.88; Cu -6.32 -4.72 4.94; Cu -6.32 -4.12 -5.49; Cu 6.32 3.37 -6.11; Cu -1.26 -5.26 -7.73; Cu 1.27 -5.26 -7.73; Cu -3.79 2.24 -8.35; Cu 3.79 2.24 -8.35; Cu -1.26 -5.74 7.40; Cu 1.27 -5.74 7.39; Cu -5.05 -3.06 -7.41; Cu 5.06 5.55 -5.80; Cu -2.53 4.46 -8.01; Cu 2.53 4.46 -8.01; Cu -2.53 0.25 -9.20; Cu 2.53 0.25 -9.20; Cu -1.26 -1.99 -9.29; Cu 1.27 -1.99 -9.29; Cu -5.06 -0.36 8.49; Cu -3.79 -2.54 8.79; Cu 3.79 -2.54 8.80; Cu -3.79 -5.26 -7.72; Cu -3.79 -5.73 7.39; Cu 5.06 4.02 7.91; Cu -3.79 -1.99 -9.29; Cu 3.79 -1.99 -9.29; Cu 0.00 -4.70 9.23; Cu 5.06 4.46 -8.02; Cu 5.06 0.25 -9.20; Cu 0.00 2.88 10.12; Cu -1.26 0.67 10.43; Cu 1.27 0.67 10.43; Cu 0.00 -4.29 -9.63; Cu 0.00 3.30 -10.11; Cu -2.53 -4.70 9.23; Cu 2.53 -4.70 9.23; Cu 0.00 -1.47 10.72; Cu -2.53 2.88 10.12; Cu 2.53 2.88 10.12; Cu -2.53 -4.29 -9.63; Cu 2.53 -4.29 -9.63; Cu -2.53 3.30 -10.11; Cu 2.53 3.30 -10.11; Cu -2.53 -1.47 10.71; Cu 2.53 -1.47 10.71; Cu -3.79 0.67 10.43; Cu 3.79 0.67 10.43; Cu 1.26 5.11 9.84; Cu -1.26 5.11 9.84; Cu -6.32 -5.26 -7.72; Cu -6.32 -5.73 7.39; Cu -1.26 -0.46 -11.35; Cu 1.27 -0.46 -11.35; Cu -1.26 5.47 -10.06; Cu 1.27 5.47 -10.06; Cu -5.06 -4.69 9.23; Cu 0.00 -2.63 -11.29; Cu 5.06 2.88 10.12; Cu -5.06 -4.29 -9.63; Cu -1.26 -3.69 11.05; Cu 1.27 -3.69 11.05; Cu 3.79 5.11 9.84; Cu 5.06 3.30 -10.11; Cu -2.53 -2.63 -11.29; Cu 2.53 -2.63 -11.29; Cu 0.00 1.64 -11.77; Cu -5.05 -1.47 10.71; Cu -3.79 -0.46 -11.35; Cu 3.79 -0.46 -11.35; Cu 3.79 5.47 -10.06; Cu -2.53 1.64 -11.77; Cu 2.53 1.64 -11.77; Cu -3.79 -3.69 11.05; Cu -5.06 -2.63 -11.29; Cu -1.26 3.94 11.99; Cu 1.27 3.94 11.99; Cu 6.32 5.11 9.84; Cu 5.06 1.64 -11.77; Cu 6.32 5.47 -10.06; Cu 3.79 3.94 11.99; Cu 0.00 -5.67 11.91; Cu -6.32 -3.69 11.05; Cu -2.53 -5.67 11.91; Cu 2.53 -5.67 11.91; Cu 6.32 3.94 11.99; Cu -5.06 -5.67 11.91"}, "run_times": ["relaxations with the learned potential PET-MAD, which propose the guest's sites, 3 runs (108 to 248 atoms): 131 to 432 s each on 16 vCPUs (AMD EPYC, Intel Xeon).", "r²SCAN relaxation, 4 runs (108 to 109 atoms): 86 to 332 s each on 8 vCPUs (AMD EPYC).", "r²SCAN single point, with a search for lower electronic states, in the DFT code, 2 runs (108 atoms): 354 to 361 s each on 16 vCPUs (AMD EPYC).", "PBEsol stresses of the perfect crystal, for its lattice, in the DFT code (1 atoms): 4 s on 16 vCPUs (AMD EPYC).", "PBEsol single point, with a search for lower electronic states, in the DFT code, 2 runs (108 atoms): 314 to 319 s each on 8 vCPUs (AMD EPYC).", "RPBE stresses of the perfect crystal, for its lattice, in the DFT code (1 atoms): 5 s on 16 vCPUs (AMD EPYC).", "RPBE single point, with a search for lower electronic states, in the DFT code, 2 runs (108 atoms): 337 to 466 s each on 8 vCPUs (AMD EPYC).", "r²SCAN relaxation, 11 runs (248 atoms): 220 to 533 s each on 16 vCPUs (AMD EPYC, AMD EPYC 9755, Intel Xeon, Intel Xeon 6975P-C).", "r²SCAN single point, with a search for lower electronic states, in the DFT code (248 atoms): 1,270 s on 32 vCPUs (Intel Xeon).", "r²SCAN relaxation, 6 runs (248 to 249 atoms): 18 to 27 s each on one H100.", "r²SCAN single point, with a search for lower electronic states, in the DFT code, 9 runs (248 atoms): 75 to 126 s each on one H100.", "PBEsol single point, with a search for lower electronic states, in the DFT code, 3 runs (248 atoms): 39 to 63 s each on one H100.", "PBEsol single point, with a search for lower electronic states, in the DFT code, 2 runs (248 atoms): 46 to 56 s each on one H200.", "RPBE single point, with a search for lower electronic states, in the DFT code, 3 runs (248 atoms): 41 to 64 s each on one H100.", "RPBE single point, with a search for lower electronic states, in the DFT code, 2 runs (248 atoms): 44 to 61 s each on one H200.", "r²SCAN relaxation (248 atoms): 18 s on one H200.", "r²SCAN single point, with a search for lower electronic states, in the DFT code (248 atoms): 106 s on one H200."]}